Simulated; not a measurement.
{"material": "P-6m2 WN(10-12) on I-42m Cu₂CdSnS₄(001)", "family": "metals on semiconductors and insulators", "design": {"substrate": "Cu2CdSnS4", "film": "WN", "fit": 1}, "method": "One abrupt interface between two stoichiometric slabs in vacuum, at 0 K, with the film strained to the substrate. Indices are on the axes of each space group's standard setting. Each crystal was relaxed beforehand in r²SCAN+rVV10 in VASP. The learned potential PET-MAD ranked its faces and endings, and with D3 chose the arrangement, and but for magnetic metals and some other magnets set the film's thinning and inner displacements and each slab's far face, which DFT holds as they are. r²SCAN+rVV10 in our DFT code (PAW, 480 eV, dipole correction) relaxed up to 6 Å on each side of the interface, and the same atoms of each slab alone, for up to three pairs of endings. The values are those of the pair with the highest work of separation less the cost of its two cuts, which is the potential's less what the bare slabs gain in DFT. Band edges are those of the unstrained bulk crystals in HSE06, plus any spin–orbit shift from r²SCAN in VASP, lined up by the atoms' potentials in each slab's middle, and followed to the interface along any field there.", "check_against_measurements": {"summary": "The barriers were compared with published measurements on 249 pairs, whatever face was measured and with a pair's two barriers related by its measured gap, and were 0.45 eV off for electrons and 0.53 for holes (root mean square), with the largest misses on wide gaps. Their differences between two substrates under one metal beat predicting none, though for electrons only narrowly without the gaps of over 5 eV, but those between two metals on one substrate didn't: they were 0.44 eV off against 0.38, though 70% of those measured at 0.2 eV or more had the right sign. The works were compared with those of 62 pairs, mostly from liquid drops on ceramics or glass and then raised by 28% (the median by which the solid metals' calculated surface energies exceed their liquids' measured surface tensions), and were 0.76 J/m² too high on average, most of all on nitrides, SiC and diamond, and their differences were worse than predicting none (1.04 against 0.54 J/m²). The dipole is unchecked. Where two metals' barriers were calculated to differ by 0.65 eV or more, the measured difference was typically a third of that, so a ranking of metals is the calculation's, and may not hold in real contacts. The 25 electron barriers that were calculated at 0.6 eV or less, with 1.5 eV or more for holes, were 0.5 eV too low on average. About a fifth of the library was added after this comparison: most of its magnets, ordered alloys and semimetals, every crystal of over 24 atoms, and those with Pr, Nd or a noble gas. Eleven electron barriers with those metals, seven of them Cr's, were then 0.77 eV off, or 0.43 without Cr on BN, which was 2.2 eV too low. Three more were stopped unfinished.", "properties": {"electron barrier": {"bar": "missed, with an error in a change of substrate of 0.63 eV, against a bar of 0.40 and 1.31 for predicting no change", "least_change_taken_as_resolved": "0.65 eV"}, "hole barrier": {"bar": "missed, with an error in a change of substrate of 0.80 eV, against a bar of 0.40 and 1.71 for predicting no change", "least_change_taken_as_resolved": "0.8 eV"}}, "failed": {"a barrier's change between two metals on one substrate": "an error of 0.44 eV, against a bar of 0.40 and 0.38 for predicting no change", "work of separation": "an error in a change of 1.04 J/m², against a bar of 0.45 and 0.54 for predicting no change"}}, "warnings": ["Nothing tests how far the two crystals would react in time, or whether this interface could be grown. Other faces, endings or oxygen contents can give very different values."], "caution": "Some of these results are doubtful; see the notes after them.", "substrate": {"formula": "Cu2CdSnS4", "space_group": "I-42m", "lattice_lengths_A": [5.559, 5.559, 10.857], "face": "(001)", "cells_in_the_ending": 1, "outer_planes_before_relaxing": "Cu, S₂ at 1.2 Å, CdSn at 2.7 Å (the cut goes through a plane of Cu₂, and leaves it partly filled, with Cu)", "on_the_relaxed_bare_face": "each element's outermost atom lies at a depth of 0.0 Å for Cu, 0.1 Å for S, 1.6 Å for Cd and 1.6 Å for Sn", "hse06_gap_eV": 1.07, "r2scan_rvv10_gap_without_spin_orbit_coupling_eV": 0.29, "spin_orbit_coupling_included": true, "bare_ionisation_energy_eV": 5.59, "bare_electron_affinity_eV": 4.52}, "film": {"formula": "WN", "space_group": "P-6m2", "lattice_lengths_A": [2.845, 2.845, 2.888], "face": "(10-12)", "cells_in_the_ending": 1, "outer_planes_before_relaxing": "W, N at 0.8 Å, W at 1.2 Å, N at 2.1 Å", "on_the_relaxed_bare_face": "each element's outermost atom lies at a depth of 0.0 Å for W and 0.7 Å for N", "note": "The lattice lengths are the unstrained crystal's, and the bare levels the strained film's.", "bare_work_function_eV": 4.49}, "fit": "2 cells of WN(10-12) on 1 of Cu₂CdSnS₄(001), with [10-1-1] along [100], in 30.9 Å² and 80 atoms; the film is strained by −2.3% and −2.7% in the plane and +2.7% along its normal", "values": {"electron_barrier_eV": 0.4, "hole_barrier_eV": 0.67, "work_of_separation_J_per_m2": 2.79, "shortest_distance_across_A": 2.4, "interface_dipole_eV": -0.43}, "standard_errors": {}, "definitions": {"electron_barrier_eV": "The substrate's conduction edge less the Fermi level.", "hole_barrier_eV": "The Fermi level less the substrate's valence edge.", "work_of_separation_J_per_m2": "The energy to part the interface into two relaxed slabs, with the film still strained.", "shortest_distance_across_A": "The shortest distance between an atom of the substrate and one of the film.", "interface_dipole_eV": "How far joining raises the film's levels against the substrate's, from where a common vacuum level puts them."}, "search": ["the learned potential PET-MAD, with D3's dispersion, relaxed 32 placings, and has a work of separation of 2.94 J/m² for this one", "Cu₂CdSnS₄ ends, before relaxing and in one cell of its face, in Cu, S₂ at 1.2 Å, CdSn at 2.7 Å (the cut goes through a plane of Cu₂, and leaves it partly filled, with Cu)", "WN ends, before relaxing and in one cell of its face, in W, N at 0.8 Å, W at 1.2 Å, N at 2.1 Å"], "other_endings": [], "bonding": "shortest distance across 2.40 Å (W–S, the film's atom first); contacts within 1.17 times their covalent radii and 0.7 Å of both atoms' shortest: W–S 12.9 per nm² at 2.40–2.53 Å, W–Cu 9.7 per nm² at 2.62–2.76 Å", "structure": {"cell_A": [[5.559, 0.0, 0.0], [0.0, 5.559, 0.0], [0.0, 0.0, 51.84]], "symbols": "Cu S S Cd Sn S S Cu Cu S S Cd Sn S S Cu Cu S S Cd Sn S S Cu Cu S S Cd Sn S S Cu Cu S S Cd Sn S S Cu N W N W N W N W N W N W N W N W N W N W N W N W N W N W N W N W N W N W N W N W", "substrate_atoms": 40, "positions_from_the_learned_potential_A": [[0.0, 2.79, 6.58], [4.01, 1.35, 6.66], [1.57, 4.21, 6.66], [0.0, 5.56, 8.16], [2.78, 2.78, 8.19], [1.44, 1.43, 9.72], [4.13, 4.12, 9.72], [2.78, 5.55, 10.89], [0.0, 2.77, 10.89], [1.34, 4.22, 12.09], [4.22, 1.34, 12.09], [2.78, 2.78, 13.61], [5.56, 5.56, 13.61], [4.22, 4.22, 15.13], [1.34, 1.34, 15.13], [5.56, 2.78, 16.32], [2.78, 5.56, 16.32], [4.12, 1.44, 17.52], [1.44, 4.12, 17.52], [5.56, 5.56, 19.04], [2.78, 2.78, 19.04], [1.44, 1.44, 20.56], [4.12, 4.12, 20.56], [2.78, 5.56, 21.75], [5.56, 2.78, 21.75], [1.34, 4.22, 22.95], [4.22, 1.34, 22.95], [2.78, 2.78, 24.47], [5.56, 5.56, 24.47], [4.22, 4.22, 25.99], [1.34, 1.34, 25.99], [0.05, 2.83, 27.23], [2.83, 0.05, 27.15], [4.13, 1.48, 28.37], [1.52, 4.19, 28.36], [5.26, 5.28, 29.72], [2.33, 2.37, 29.88], [1.19, 5.43, 32.08], [4.16, 3.54, 31.28], [0.64, 2.61, 31.9], [1.65, 4.03, 45.26], [0.49, 5.42, 44.53], [4.02, 5.42, 44.08], [2.65, 1.25, 43.44], [0.53, 4.03, 42.88], [4.69, 5.42, 42.08], [2.63, 5.42, 41.74], [1.25, 1.25, 40.85], [4.7, 4.03, 40.42], [3.31, 5.41, 39.57], [1.22, 5.42, 39.15], [5.4, 1.24, 38.31], [3.31, 4.02, 37.88], [1.91, 5.41, 37.03], [5.4, 5.41, 36.64], [4.02, 1.23, 35.77], [1.93, 4.04, 35.37], [0.58, 5.4, 34.4], [4.08, 5.41, 34.13], [2.57, 1.35, 33.32], [1.65, 1.25, 45.26], [0.49, 2.64, 44.53], [4.02, 2.64, 44.08], [2.65, 4.03, 43.44], [0.53, 1.25, 42.88], [4.69, 2.64, 42.08], [2.63, 2.64, 41.74], [1.25, 4.03, 40.85], [4.7, 1.25, 40.42], [3.31, 2.63, 39.57], [1.22, 2.64, 39.15], [5.4, 4.04, 38.31], [3.31, 1.24, 37.87], [1.93, 2.64, 37.03], [5.39, 2.63, 36.65], [4.01, 4.04, 35.78], [1.94, 1.22, 35.35], [0.57, 2.64, 34.55], [4.11, 2.63, 34.21], [2.65, 3.94, 33.28]], "relaxed_positions_A": [[0.0, 2.79, 6.58], [4.01, 1.35, 6.66], [1.57, 4.21, 6.66], [0.0, 5.56, 8.16], [2.78, 2.78, 8.19], [1.44, 1.43, 9.72], [4.13, 4.12, 9.72], [2.78, 5.55, 10.89], [0.0, 2.77, 10.89], [1.34, 4.22, 12.09], [4.22, 1.34, 12.09], [2.78, 2.78, 13.61], [5.56, 5.56, 13.61], [4.22, 4.22, 15.13], [1.34, 1.34, 15.13], [5.56, 2.78, 16.32], [2.78, 5.56, 16.32], [4.12, 1.44, 17.52], [1.44, 4.12, 17.52], [5.56, 5.56, 19.04], [2.78, 2.78, 19.04], [1.44, 1.44, 20.56], [4.12, 4.12, 20.56], [2.78, 5.56, 21.75], [5.56, 2.78, 21.75], [1.34, 4.22, 22.95], [4.22, 1.34, 22.95], [2.78, 2.78, 24.47], [5.56, 5.56, 24.47], [4.22, 4.22, 25.99], [1.34, 1.34, 25.99], [0.06, 2.84, 27.22], [2.85, 0.06, 27.14], [4.14, 1.48, 28.37], [1.52, 4.21, 28.37], [5.16, 5.19, 29.68], [2.27, 2.34, 29.83], [1.17, 5.45, 32.1], [4.13, 3.48, 31.32], [0.66, 2.62, 31.95], [1.67, 4.04, 45.33], [0.51, 5.43, 44.59], [4.03, 5.43, 44.14], [2.66, 1.26, 43.51], [0.55, 4.04, 42.95], [4.7, 5.43, 42.14], [2.64, 5.43, 41.8], [1.26, 1.26, 40.92], [4.72, 4.04, 40.49], [3.32, 5.42, 39.64], [1.23, 5.43, 39.21], [5.4, 1.26, 38.36], [3.3, 4.03, 37.9], [1.91, 5.43, 37.06], [5.41, 5.43, 36.66], [4.03, 1.24, 35.82], [1.93, 4.05, 35.38], [0.58, 5.42, 34.42], [4.08, 5.42, 34.18], [2.59, 1.33, 33.38], [1.67, 1.26, 45.33], [0.51, 2.65, 44.59], [4.03, 2.65, 44.14], [2.66, 4.04, 43.51], [0.55, 1.26, 42.95], [4.7, 2.65, 42.14], [2.64, 2.65, 41.8], [1.26, 4.04, 40.92], [4.72, 1.26, 40.49], [3.32, 2.64, 39.64], [1.23, 2.65, 39.21], [5.4, 4.03, 38.35], [3.29, 1.25, 37.89], [1.92, 2.64, 37.07], [5.39, 2.64, 36.67], [4.02, 4.05, 35.81], [1.93, 1.23, 35.37], [0.56, 2.65, 34.57], [4.11, 2.64, 34.24], [2.65, 3.96, 33.32]], "largest_force_eV_per_A": 0.065}, "notes_on_the_results": {"known_limit": "Against measurements of liquid metals on crystals with a gap, this method's works of separation did worse than predicting no change. They are those of ideal, clean faces, and can be many times the measured ones, above all on diamond, SiC and nitrides. Our DFT code often warns that a k-mesh, which is shifted off Γ, lacks the crystal's symmetry. For 107 bulk crystals with that warning, the HSE06 gaps were within 0.1 eV of VASP's. Its effect on the slabs is untested. ", "warnings": ["Cu₂CdSnS₄'s bare levels, and so the dipole, are those of its partly filled plane, and may be far from a real surface's. So may the line-up, where the crystals hardly bond.", "The joined cell has rearranged, moving an atom of S in Cu₂CdSnS₄ by 1.7 Å, and another search could end elsewhere."]}, "run_times": ["structure search with the learned potential PET-MAD and D3 (80 atoms): 175 s on 16 vCPUs (AMD EPYC).", "r²SCAN+rVV10 potentials and edges of a bulk crystal in our DFT code (8 atoms): 5 s on 16 vCPUs (AMD EPYC).", "HSE06 band edges of a bulk crystal in our DFT code (8 atoms): 10 s on 16 vCPUs (AMD EPYC).", "r²SCAN+rVV10 relaxation of a slab in our DFT code, 3 runs (40 to 80 atoms): 69 to 327 s each on 16 vCPUs (AMD EPYC, Intel Xeon).", "r²SCAN+rVV10 single point of a slab in our DFT code, 3 runs (40 to 80 atoms): 38 to 179 s each on 16 vCPUs (AMD EPYC)."]}